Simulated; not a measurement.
{"formula": "Cs2HfSeS2", "space_group": "Cmcm", "property": "band gap", "method": {"name": "HSE06, without phonons or spin–orbit coupling, but for the values that name the coupling", "program": "dft", "known_error": "In our tests on 150 semiconductors to which it gave 1 to 4 eV, HSE06 missed the measured gap by 0.3 eV on average, and was up to about 1 eV too narrow in ionic ones."}, "notes": ["The change that spin–orbit coupling makes to the gap is from HSE06 made self-consistent with it.", "Coordinates of k are in the reciprocal axes of the conventional cell."], "values": {"band_gap_eV": 2.79, "gap_type": "direct", "valence_top_at": "zone-boundary point k = (1, 0, 0)", "conduction_bottom_at": "zone-boundary point k = (1, 0, 0)", "least_direct_gap_eV": 2.79, "band_gap_with_spin_orbit_eV": 2.78, "least_direct_gap_with_spin_orbit_eV": 2.78}, "structure": {"cell": {"a": 12.585, "b": 9.428, "c": 6.8}, "sites": [["Cs", "8g", 0.1582, 0.1675, 0.25], ["Hf", "4c", 0, 0.5763, 0.25], ["Se", "4c", 0, 0.8393, 0.25], ["S", "8e", 0.3658, 0, 0]], "relaxed_in": "r²SCAN+rVV10", "starting_structure": "a guess, made by putting other elements into another crystal's structure, and relaxing or resizing it with learned potentials"}, "ground_state": {"method": "r²SCAN+rVV10", "program": "dft", "energy_above_hull_meV_per_atom": 0, "band_gap_eV": 2.23, "band_gap_with_spin_orbit_eV": 2.22, "magnetic_order": "none"}, "run_times": {"this_property": ["HSE06 single point with band energies, 2 runs (12 atoms): 17 s (3×3×3 k-mesh, bands at 1 k-point) and 71 s (36 k-points, bands at 3 k-points) on 16 vCPUs.", "HSE06+SOC single point with band energies (12 atoms, 3×3×3 k-mesh, bands at 1 k-point): 67 s on 32 vCPUs (Intel Xeon).", "Together these used 59 vCPU-minutes."]}}